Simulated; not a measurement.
{"series": "Adsorption of compounds of Al on Ge(100)-(2×1), with one Cl on each dimer atom", "what_changes": "the ligands", "about": "These values are gathered from the members' own records, and the series may have further members that aren't given here. A pair of members is compared in the methods that have both. The methods disagree on it if two put it in opposite orders, each by more than any stated margin, and it's otherwise too close to tell if one is within that margin. Signs are counted likewise. A percentage is null where the mean size is within the margin. Agreement between methods doesn't show that they're right.", "quantities": [{"quantity": "adsorption energy, in eV", "methods_and_checks": ["Plane-wave PAW DFT, with one adsorbate in a periodic slab's cell. A learned potential proposed the poses, r²SCAN+rVV10 relaxed the best, and the other functionals took its lowest structure, which they relaxed again on metals and left as it was elsewhere, so another form may be lower in them. Each value is for the lowest structure found in which the adsorbate stays whole, counted from the clean slab and the free adsorbate, and is negative for binding. A member that reacted in every start, or in effect in its lowest structure, is missing. Reactions weren't searched for and no barrier was calculated, so a member with no remark on a lower product may be only metastable too. Members can also differ in their cell, as each one's coverage shows, and unlike surfaces in their slab's thickness and in how fully they're ended."], "members": [{"member": "AlCl3", "note": "0.8 per nm²; Al bonded to the surface's Cl at 2.53 Å, reaching below the outermost atoms; counted from the monomer, though its vapour can be largely dimers; its class is unchecked against measurements", "r²SCAN+rVV10": -0.83, "rev-vdW-DF2": -0.68, "RPBE-D3": -0.38, "HSE06-D3": -0.98, "ωB97M-V": -1.05}, {"member": "AlMe2Cl", "note": "0.8 per nm²; Al bonded to the surface's Cl at 2.50 Å, reaching below the outermost atoms; counted from the monomer, though its vapour can be largely dimers; the search also met a lower product of a reaction, at -1.65 eV in r²SCAN+rVV10; its class is unchecked against measurements", "r²SCAN+rVV10": -0.57, "rev-vdW-DF2": -0.48, "RPBE-D3": -0.24, "HSE06-D3": -0.69, "ωB97M-V": -0.71}, {"member": "AlMe3", "note": "0.8 per nm²; Al partly bonded to the surface's Cl at 2.81 Å; counted from the monomer, though its vapour can be largely dimers; the search also met a lower product of a reaction, at -1.80 eV in r²SCAN+rVV10; its class is unchecked against measurements", "r²SCAN+rVV10": -0.4, "rev-vdW-DF2": -0.35, "RPBE-D3": -0.31, "HSE06-D3": -0.44, "ωB97M-V": -0.41}, {"member": "AlMe2(OiPr)", "note": "0.8 per nm²; no bond to the surface; counted from the monomer, though its vapour can be largely dimers; the search also met a lower product of a reaction, at -1.00 eV in r²SCAN+rVV10; its class is unchecked against measurements", "r²SCAN+rVV10": -0.49, "rev-vdW-DF2": -0.43, "RPBE-D3": -0.4, "HSE06-D3": -0.53, "ωB97M-V": -0.52}, {"member": "AlEt3", "note": "0.8 per nm²; Al partly bonded to the surface's Cl at 2.76 Å; counted from the monomer, though its vapour can be largely dimers; the search also met a lower product of a reaction, at -2.02 eV in r²SCAN+rVV10; its class is unchecked against measurements", "r²SCAN+rVV10": -0.57, "rev-vdW-DF2": -0.51, "RPBE-D3": -0.47, "HSE06-D3": -0.61, "ωB97M-V": -0.61}], "agreement": {"margin": 0.05, "all methods": {"on_each_member's_sign": {"agree": 5, "disagree": 0}, "on_each_pair's_order": {"agree": 5, "disagree": 4, "too_close_to_tell": 1}}, "rev-vdW-DF2 against r²SCAN+rVV10": {"on_each_member's_sign": {"agree": 5, "disagree": 0}, "on_each_pair's_order": {"agree": 8, "disagree": 0, "too_close_to_tell": 2}, "mean_difference": 0.082, "mean_absolute_difference_as_percent_of_the_mean_size": 14.3, "mean_absolute_difference_in_changes_between_members_as_percent_of_their_mean_size": 24.5}, "RPBE-D3 against r²SCAN+rVV10": {"on_each_member's_sign": {"agree": 5, "disagree": 0}, "on_each_pair's_order": {"agree": 5, "disagree": 3, "too_close_to_tell": 2}, "mean_difference": 0.212, "mean_absolute_difference_as_percent_of_the_mean_size": 37.1, "mean_absolute_difference_in_changes_between_members_as_percent_of_their_mean_size": 102.1}, "HSE06-D3 against r²SCAN+rVV10": {"on_each_member's_sign": {"agree": 5, "disagree": 0}, "on_each_pair's_order": {"agree": 9, "disagree": 0, "too_close_to_tell": 1}, "mean_difference": -0.078, "mean_absolute_difference_as_percent_of_the_mean_size": 13.6, "mean_absolute_difference_in_changes_between_members_as_percent_of_their_mean_size": 31.9}, "ωB97M-V against r²SCAN+rVV10": {"on_each_member's_sign": {"agree": 5, "disagree": 0}, "on_each_pair's_order": {"agree": 9, "disagree": 0, "too_close_to_tell": 1}, "mean_difference": -0.088, "mean_absolute_difference_as_percent_of_the_mean_size": 15.4, "mean_absolute_difference_in_changes_between_members_as_percent_of_their_mean_size": 56.4}}}]}